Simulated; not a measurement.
{"formula": "Cs3Gd2Cl9", "space_group": "R-3c", "property": "altermagnetism and spin splitting", "method": {"name": "r²SCAN+rVV10", "program": "dft", "known_error": "Its classing of a given order agreed with a second analysis for all 137 antiferromagnets in our tests, so it is as sure as the calculated order and structure."}, "notes": ["These values belong to the calculated collinear order, which may well not be the real one, and another order would have others.", "The remaining notes are on the crystal's structure and ground state.", "The gap of a halide in r²SCAN+rVV10 is typically 25 to 35% too narrow, by our tests.", "r²SCAN+rVV10 can choose the wrong magnetic order, or give one to a crystal that really has none."], "caution": "Some of these results are doubtful; see the notes after them.", "values": {"is_altermagnet": false, "largest_spin_moment_within_a_sphere_μB": 6.93, "best_other_order_less_best_altermagnet_meV_per_magnetic_atom": 0.0}, "structure": {"cell": {"a": 13.011, "c": 18.102}, "sites": [["Cs", "18e", 0.337, 0, 0.25], ["Gd", "12c", 0, 0, 0.1454], ["Cl", "18e", 0.8445, 0, 0.25], ["Cl", "36f", 0.0074, 0.182, 0.4165]], "relaxed_in": "r²SCAN+rVV10", "starting_structure": "a guess, made by putting other elements into another crystal's structure, and relaxing or resizing it with learned potentials"}, "ground_state": {"method": "r²SCAN+rVV10", "program": "dft", "energy_above_hull_meV_per_atom": 1, "magnetic_order": "antiferromagnetic", "kind_of_order_is_decided_in_this_method": false}, "notes_on_the_results": {"notes": ["In the calculated order, spins are opposed in all of the Gd–Gd pairs at 3.79 Å and in all at 5.26 Å. The real crystal's pattern can be another.", "It isn't an altermagnet, since an inversion takes one spin's atoms to the other's, which makes the two spins' bands the same at every k-point. Of the orders that were searched, the best altermagnet lies within 0.5 meV per Gd of it, which is too close to rank. That compares the best order of each sort on the structure and k-points of the search's rougher runs, and so leaves out what each gains by relaxing.", "The remaining notes are on the crystal's structure and ground state.", "The magnetic order is undecided, since the lowest states are too close to rank with confidence.", "The gap depends on the order: in r²SCAN+rVV10 and on the same k-points, another state, with a net moment of 7.0 μB per formula unit, has a gap that is 0.05 eV narrower."]}}